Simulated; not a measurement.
{"formula": "LaRh2SnGe", "space_group": "P4/nmm", "property": "Bader charges", "method": {"name": "r²SCAN, with Bader's analysis of the density", "program": "our DFT code", "known_error": "In our tests on over 100 crystals, our DFT code's and VASP's mean charges of an element differed by 0.01 e in the median, and by about 0.3 e at most, in perchlorates, where our DFT code's match a calculation with all the electrons."}, "notes": ["Sites are numbered by element in the order of the structure's list, and are given only where an element's atoms differ by 0.05 e or more.", "A Bader charge is not an oxidation state: in a salt it's usually smaller, and in an alloy it also counts how the atoms share the space.", "Our own script averages the atoms' charges, and gives any maximum of the density on a bond between two like atoms of a non-metal or metalloid to those atoms.", "Electrons between the atoms, as in an electride, count as an atom's unless the density has a maximum there.", "The values leave out spin–orbit coupling."], "structure": {"origin_choice": 2, "cell": {"a": 4.346, "c": 10.586}, "sites": [["La", "2c", 0.25, 0.25, 0.2391], ["Rh", "2a", 0.75, 0.25, 0], ["Rh", "2c", 0.25, 0.25, 0.6502], ["Sn", "2b", 0.75, 0.25, 0.5], ["Ge", "2c", 0.25, 0.25, 0.8804]], "relaxed_in": "r²SCAN", "starting_structure": "a guess, made by putting other elements into another crystal's structure, and relaxing or resizing it with learned potentials"}, "values": {"mean_charges_e": {"La": 1.61, "Rh": -0.9, "Sn": 0.2, "Ge": -0.01}, "charges_of_unlike_sites_e": {"Rh1": -0.66, "Rh2": -1.14}, "mean_basin_volumes_Å3": {"La": 21.3, "Rh": 20.9, "Sn": 20.3, "Ge": 16.6}}, "ground_state": {"method": "r²SCAN", "program": "our DFT code", "energy_above_hull_meV_per_atom": 0, "magnetic_order": "none"}, "run_times": {"this_property": ["Our DFT code, r²SCAN single point with Bader charges (10 atoms, 432 k-points): 27 s on 4 vCPUs (AMD EPYC)."]}}